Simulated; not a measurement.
{"subject": "Segregation of O to the Σ5 (001) twist boundary of Al (fcc)", "series": ["Guests at the Σ5 (001) twist boundary of Al (fcc), in which the guest changes", "O at the grain boundaries of Al (fcc), in which the boundary changes", "O at the Σ5 (001) twist boundary of fcc metals, in which the host changes"], "method": "Plane-wave PAW r²SCAN, at a cutoff of 540 eV, with no spin–orbit coupling, zero-point energy or entropy. The periodic cell has 150 sites and one guest for every 0.80 nm² of the boundary, 8.9 Å from its images. Its size is fixed, and its second boundary, whose atoms are held, is 16.3 Å away. The learned potential PET-MAD proposed forms at the boundary from 88 starts. r²SCAN relaxed 7 of those forms, mostly the likeliest to be lowest. The perfect crystal, in a cell of 256 sites, was searched likewise. The starts had the guest both on sites and in holes, and an atom that it replaces goes to the perfect crystal. The boundary has more symmetry than the whole cell, so some of the forms that were relaxed may be near copies. Only the lowest of any that match is listed. A guest beside a vacancy wasn't tried, and a large one may lie lower there. Relaxations ran to 0.015 eV/Å, looser than the program's default, on 5 k-points with a Gaussian smearing of 0.25 eV. Each energy is a single point on 24 k-points, at a smearing of 0.15 eV, with a search for lower electronic states, extrapolated to no smearing. In those the program solves a few k-points and interpolates to the rest, which isn't its default, and the search's trials take a coarser mesh. The other cells' meshes are about as dense. The other methods are such single points on r²SCAN's lowest structures, scaled to their own volume of Al: PBEsol (510 eV, lengths × 1.0048) and RPBE (510 eV, lengths × 1.0177). Neighbours are an element's atoms up to 1.25 times as far as its nearest. A Bader charge is left out where the program warned that the basins are ill-defined. A segregation energy is a form's energy less that of the guest's lowest form in the perfect crystal, so a negative one means that the boundary binds it. Whether the guest would dissolve or precipitate isn't tested.", "known_errors": "In our tests on 14 cases in metals, twice the area moved the lowest segregation energy by 0.04 eV on average (6% of the mean size, and at most 0.20 eV), and the change in the work of separation by 0.05 eV on average (5% of the mean size, and at most 0.39 eV). Harder searches on other potentials found a form over 0.05 eV lower, in the bulk or at the boundary, in none of 40 random cases, and on the faces in 1 of 40.", "lab_check": "This sort missed its lab check, of segregation energies in metals. Differences between guests' enthalpies in one metal were off by 0.43 eV, or 139% of their measured size. The median of three of our higher-energy boundaries stood for a polycrystal. Ours is the lowest site's energy at 0 K, while a measurement is made hot, and averages over many sites.", "clean_boundary": {"method": "r²SCAN", "crystal": "fcc", "sigma": 5, "disorientation_deg": 36.87, "energy_J_m2": 0.483, "excess_volume_A": 0.28, "work_of_separation_J_m2": 1.65, "roomiest_hole_radius_A": 2.11, "roomiest_hole_radius_in_the_bulk_A": 2.0, "repeat_in_coincidence_cells": 1, "found_by": "A search of 1,815 trials on interatomic potentials, ranked by the learned PET-MAD, varied the grains' slide, the boundary's number of atoms and its repeat, at the crystal's composition. r²SCAN relaxed the lowest candidates, and this is the lowest of those that ended soundly, or the simplest that ties with it."}, "in_the_perfect_crystal": [{"form": "interstitial", "r²SCAN": {"nearest_site_of_the_clean_cell_A": 1.73, "guest_to_neighbours_A": {"Al": [1.87, 1.87, 1.87, 1.87]}, "guest_Voronoi_volume_A3": 10.2, "largest_move_of_the_host_A": 0.14, "guest_Bader_charge_e": -1.93}}, {"form": "off its site, with one Al site left empty 1.8 Å away", "r²SCAN": {"site_without_the_guest": {"neighbours": "12 Al at a mean 2.82 Å", "Voronoi_volume_A3": 15.9}, "guest_off_that_site_A": 1.75, "guest_to_neighbours_A": {"Al": [1.8, 1.8, 1.8]}, "guest_Voronoi_volume_A3": 13.9, "largest_move_of_the_host_A": 0.1, "guest_Bader_charge_e": -1.83, "above_the_lowest_eV": 0.57}}], "at_the_boundary": [{"form": "interstitial, 2.0 Å from the plane", "r²SCAN": {"nearest_site_of_the_clean_cell_A": 1.67, "guest_to_neighbours_A": {"Al": [1.88, 1.89, 1.89, 1.89]}, "guest_Voronoi_volume_A3": 10.6, "largest_move_of_the_host_A": 0.23, "segregation_energy_eV": -0.19}}], "lowest_form": {"segregation_energy_eV": {"r²SCAN": -0.19, "PBEsol": -0.15, "RPBE": -0.15}, "agreement": "The methods agree on the sign. In r²SCAN, PBEsol and RPBE the boundary binds the guest. They span 0.04 eV, or 21% of the largest."}, "cohesion": {"method": "The cell is parted at the weakest cut that was found for the clean boundary (others may be as weak) by 13 Å of vacuum, with a dipole correction, and relaxed. The change in the work of separation is the guest's energy on the faces less that in its lowest form at the boundary (Rice and Wang's measure), so a positive one strengthens it and a negative one embrittles it. This is ideal brittle parting, with no plasticity, and it matters only as far as the guest gathers there. r²SCAN relaxed 4 of the potential's forms on the faces.", "lab_check": "This sort passed its lab check, of the sign of a guest's effect on cohesion in metals. Most of those measurements are loose, and the size of the change is unchecked.", "with_the_guest_in_its_lowest_form_on_or_just_under_either_face": {"form": "added, 1.0 Å beyond the outermost plane of a face", "r²SCAN": {"guest_to_neighbours_A": {"Al": [1.78, 1.88, 1.89]}, "largest_move_of_the_host_A": 0.93, "change_in_work_function_eV": -0.11, "segregation_energy_eV": -0.12}, "change_in_work_of_separation_eV_per_guest": {"r²SCAN": 0.08, "PBEsol": 0.04, "RPBE": -0.14}, "at_this_coverage": {"r²SCAN": {"J_m2": 0.02, "percent_of_the_clean_work": 1.0}}, "agreement": "The methods disagree on the sign. In RPBE it lowers the work of separation of the boundary. In r²SCAN it raises the work of separation of the boundary. In PBEsol the value is within 0.05 eV of zero. They span 0.22 eV, or 157% of the largest."}, "with_the_guest_left_where_that_cut_finds_it": {"form": "added, 0.8 Å beneath the outermost plane of a face", "r²SCAN": {"guest_to_neighbours_A": {"Al": [1.88, 1.89, 1.89, 1.89]}, "guest_Voronoi_volume_A3": 10.7, "largest_move_of_the_host_A": 0.3, "guest_Bader_charge_e": -1.95, "change_in_work_function_eV": 0.02, "segregation_energy_eV": -0.02}, "change_in_work_of_separation_eV_per_guest": {"r²SCAN": 0.18, "PBEsol": 0.13, "RPBE": 0.11}, "at_this_coverage": {"r²SCAN": {"J_m2": 0.04, "percent_of_the_clean_work": 2.2}}, "agreement": "The methods agree on the sign. In r²SCAN, PBEsol and RPBE it raises the work of this parting, which isn't the easiest. They span 0.07 eV, or 39% of the largest."}}, "structure": {"about": "The lowest form at the boundary, relaxed in r²SCAN, in Å, from the guest outwards. The boundary is normal to z.", "cell": [[6.316, 6.316, 0.0], [-6.316, 6.316, 0.0], [0.575, -1.768, 30.527]], "atoms": "O 0.00 0.00 0.00; Al 1.49 0.67 0.92; Al -0.63 1.33 -1.18; Al -1.34 -0.64 1.17; Al 0.67 -1.32 -1.18; Al 0.06 3.18 0.79; Al -2.55 1.96 0.76; Al 2.57 -1.93 0.76; Al 0.05 -3.21 0.79; Al -3.12 0.02 -1.15; Al -1.86 -2.51 -1.15; Al 0.60 0.04 3.30; Al 1.92 2.54 -1.20; Al 3.23 -0.01 -1.13; Al -1.23 -0.62 -3.15; Al 1.29 0.62 -3.15; Al -1.85 1.30 3.20; Al -0.66 -2.44 3.20; Al -3.79 -1.88 0.78; Al 1.89 2.60 2.94; Al 3.84 1.97 0.78; Al -1.85 3.84 -1.16; Al 1.92 -3.80 -1.24; Al -2.49 1.91 -3.18; Al 0.02 -3.18 -3.17; Al 0.02 3.18 -3.18; Al 2.56 -1.89 -3.17; Al 3.16 -1.15 3.20; Al -3.17 -1.17 3.24; Al -0.68 3.87 3.22; Al -5.00 0.67 0.79; Al 1.91 -3.74 2.92; Al 5.09 -0.61 1.08; Al -0.61 -5.09 -1.15; Al 0.65 5.08 -1.14; Al -3.77 -1.89 -3.16; Al 3.82 1.90 -3.15; Al -0.60 1.26 -5.16; Al 0.65 -1.26 -5.16; Al -1.28 -0.57 5.22; Al 0.01 1.98 5.14; Al 1.27 -1.86 5.13; Al 4.45 1.31 3.22; Al 2.52 0.73 5.14; Al -5.02 0.62 -3.17; Al 5.08 -0.62 -3.17; Al -3.13 0.01 -5.16; Al -1.87 -2.52 -5.15; Al 1.92 2.53 -5.15; Al 3.18 0.00 -5.15; Al -3.80 0.73 5.12; Al -2.56 -3.10 5.13; Al -5.71 0.03 3.23; Al -2.56 3.22 5.12; Al -1.87 3.80 -5.17; Al 1.92 -3.79 -5.16; Al 0.02 -4.35 5.12; Al 1.25 4.46 5.13; Al 0.63 0.07 7.14; Al -0.61 -5.06 -5.16; Al 0.66 5.06 -5.17; Al 5.04 -0.57 5.20; Al -1.24 -0.63 -7.15; Al 1.29 0.63 -7.14; Al -1.91 1.35 7.13; Al -0.65 -2.47 7.14; Al -2.50 1.89 -7.14; Al 0.02 -3.15 -7.15; Al 0.03 3.16 -7.15; Al 2.55 -1.89 -7.14; Al 1.89 2.60 7.14; Al 3.14 -1.19 7.13; Al -3.19 -1.19 7.14; Al -0.65 3.85 7.14; Al 1.89 -3.72 7.14; Al -3.76 -1.90 -7.15; Al 3.81 1.89 -7.15; Al 4.42 1.34 7.14; Al -5.03 0.63 -7.15; Al 5.07 -0.63 -7.15; Al -5.69 0.07 7.13; Al -1.28 -0.56 9.13; Al -0.62 1.27 -9.14; Al 0.66 -1.26 -9.14; Al -0.01 1.97 9.13; Al 1.25 -1.82 9.13; Al 2.52 0.70 9.13; Al -3.15 -0.01 -9.14; Al -1.87 -2.54 -9.14; Al 1.91 2.53 -9.14; Al 3.17 -0.01 -9.15; Al -3.80 0.71 9.14; Al -2.54 -3.09 9.13; Al -1.87 3.78 -9.15; Al -0.01 -4.35 9.13; Al 1.24 4.50 9.13; Al 3.77 -3.09 9.13; Al 5.04 -0.56 9.13; Al -4.40 2.53 -9.14; Al -0.62 -5.05 -9.15; Al 0.66 5.06 -9.15; Al 0.60 0.08 11.13; Al -1.24 -0.64 -11.07; Al 1.29 0.65 -11.15; Al -1.90 1.33 11.13; Al -0.65 -2.45 11.12; Al 1.89 2.61 11.13; Al -2.53 1.90 -11.15; Al 0.05 3.15 -11.16; Al 2.54 -1.93 -11.15; Al 0.05 -3.17 -11.16; Al 3.14 -1.20 11.13; Al -3.18 -1.20 11.13; Al -0.65 3.86 11.13; Al 1.88 -3.70 11.13; Al 3.78 1.89 -11.15; Al -3.78 -1.93 -11.15; Al 4.42 1.33 11.13; Al -5.03 0.65 -11.15; Al -1.24 5.68 -11.07; Al 0.61 -6.24 11.13; Al -0.65 1.24 -13.06; Al 0.63 -1.23 -13.06; Al -1.27 -0.58 13.13; Al -0.02 2.00 13.13; Al 2.51 0.71 13.05; Al 1.22 -1.82 13.13; Al -3.12 -0.05 -13.05; Al -1.84 -2.51 -13.06; Al 3.20 -0.05 -13.05; Al -3.81 0.71 13.05; Al -1.84 3.80 -13.06; Al -2.52 -3.08 13.14; Al 1.92 2.51 -13.36; Al -0.02 -4.32 13.13; Al 1.22 4.49 13.13; Al 3.80 -3.08 13.14; Al -0.65 -5.08 -13.06; Al 0.63 5.08 -13.06; Al 5.04 -0.58 13.13; Al -4.40 2.51 -13.36; Al 0.64 0.12 15.03; Al -1.93 1.30 15.04; Al -1.23 -0.67 -15.19; Al 1.91 2.59 15.04; Al 3.10 -1.16 15.04; Al -3.22 -1.16 15.04; Al 1.91 -3.73 15.04; Al 4.39 1.30 15.04; Al -1.23 5.65 -15.19; Al 0.64 -6.20 15.03"}, "run_times": ["relaxations with the learned potential PET-MAD, which propose the guest's sites, 4 runs (150 to 256 atoms): 186 to 321 s each on 16 vCPUs (AMD EPYC, Intel Xeon).", "r²SCAN relaxation, 20 runs (149 to 257 atoms): 78 to 345 s each on 8 vCPUs (AMD EPYC, AMD EPYC 9755, Intel Xeon).", "r²SCAN single point, with a search for lower electronic states, in the DFT code, 3 runs (256 to 257 atoms): 139 to 242 s each on 32 vCPUs (AMD EPYC, Intel Xeon).", "PBEsol stresses of the perfect crystal, for its lattice, in the DFT code (1 atoms): 4 s on 16 vCPUs (AMD EPYC).", "PBEsol single point, with a search for lower electronic states, in the DFT code (257 atoms): 16 s on one H100.", "PBEsol single point, with a search for lower electronic states, in the DFT code (256 atoms): 109 s on 32 vCPUs (AMD EPYC).", "RPBE stresses of the perfect crystal, for its lattice, in the DFT code (1 atoms): 4 s on 16 vCPUs (AMD EPYC).", "RPBE single point, with a search for lower electronic states, in the DFT code, 2 runs (150 to 257 atoms): 17 to 23 s each on one H100.", "RPBE single point, with a search for lower electronic states, in the DFT code (256 atoms): 104 s on 32 vCPUs (AMD EPYC).", "r²SCAN single point, with a search for lower electronic states, in the DFT code, 7 runs (150 to 151 atoms): 290 to 412 s each on 16 vCPUs (AMD EPYC 9755, Intel Xeon, Intel Xeon 6975P-C).", "PBEsol single point, with a search for lower electronic states, in the DFT code, 5 runs (150 to 151 atoms): 139 to 243 s each on 16 vCPUs (AMD EPYC).", "RPBE single point, with a search for lower electronic states, in the DFT code, 4 runs (150 to 151 atoms): 143 to 574 s each on 16 vCPUs (AMD EPYC).", "r²SCAN single point, with a search for lower electronic states, in the DFT code, 4 runs (150 to 151 atoms): 26 to 36 s each on one H100.", "RPBE single point, with a search for lower electronic states, in the DFT code, in which at least one calculation stopped for want of memory: 186 s on 16 vCPUs (AMD EPYC)."]}